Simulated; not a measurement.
{"property": "local vibrational modes of a defect", "host": "zinc-blende InP", "formula": "InP", "defect": "N on a site of P paired with O on a site of P", "symbol": "N_P–O_P", "charge": "0", "space_group_of_the_host": "F-43m", "series": ["Local modes of N on a site of P paired with another defect, in zinc-blende InP", "Local modes of N_P–O_P in zinc-blende InP, by charge", "Local modes of N_P–O_P(0) across hosts"], "method": "Every value is calculated by DFT, and not measured, in the plane-wave PAW program VASP 6.6.1, and is in the meta-GGA r²SCAN unless it's under another method's name. The cell has 64 sites, on the lattice of r²SCAN in our DFT code, with a shifted 2×2×2 k-mesh, a cutoff of 500 eV and the PAW files In_d, N_GW_new, O_GW_new and P_GW. Each run began with a rough one in PBEsol. The form and spin that it starts from were the lowest at this charge in HSE06, in a search of many sites, shapes and spins in our DFT code, on an earlier build, in which this charge is stable for some Fermi levels. That leaves out states whose carrier spreads into the host's bands. Such a search misses a lower form in about 4% of cases. r²SCAN relaxed that start, and moved each light atom (O#2 and N#1) by ±0.02 Å along three axes. The other force constants began as the perfect supercell's in r²SCAN, with guessed springs for new bonds. Those that a local mode needs were then calculated, by further moves along it, until at least 95% of it lay along calculated moves. That analysis is by our own code. To compare methods, r²SCAN, the screened hybrid HSE06 and the GGAs PBEsol and RPBE were each set to relax the defect in a cell of 64 sites with one k-point, and to move it there along the highest of those modes, up to three (only the highest of a degenerate set), allowing for a small change in their shape. All keep that one lattice. Each method's own would change its values. There is no dispersion term, spin–orbit coupling, temperature or zero-point expansion of the lattice.", "lab_check": "For modes of heavier atoms, r²SCAN passed a check against 45 measured lines in semiconductors, with none in an oxide. It found no mode for one. Its harmonic values of the rest were 2.0% off on average and 9% at worst, and its changes between defects in one host were 8% off, with the right sign in 269 of the 270 that were over 3%. HSE06 was about 2% off, and PBEsol and RPBE 3 to 4% too low. Over both H and heavier atoms, 45 isotope shifts were 4.6% off. Most of the measured lines were read in abstracts, reviews and tables, and no mode in a gap of the host's bands was among them.", "known_error": "No larger cell was tried in this host. In silicon, a cell of this size with this k-mesh mostly gave wavenumbers up to 3% lower than one of 216 sites, and another structure for H beside Pt or Ag. Harder PAW files at 950 eV changed 115 defects' modes by 0.5% on average and 7% at most. Moving every atom changed three defects' by at most 0.2%. A mode near a band's edge can count as local in one cell and not in another, and one can be missed if it's weakly localised, above all in a gap, or if it lies mostly on a displaced neighbour. Under 1,000 cm⁻¹ HSE06's values, which come from its forces, are now and then rough. ", "definitions": "A local mode here lies outside the perfect crystal's phonon bands (over 1% above their top, or in a gap and 2.5% clear of them), and has at least 30% of its kinetic energy on the light atoms and their neighbours. The defect's other atoms may have modes of their own, which are given apart, and only where they were calculated and lie over 2% above the bands. The point group is that of the atoms within about 3 Å of the defect, to 0.05 Å. Modes that it makes degenerate are given as one, at their mean, since the cell's shape and its k-points can split them, and can lower the point group too. Wavenumbers are harmonic unless they're called anharmonic, and are for each element's commonest isotope. Whether a mode shows in infrared absorption or Raman scattering isn't calculated. A light atom's force constants and own wavenumbers are with every other atom held, along its three principal axes, and aren't lines of a spectrum. Its quartiles are those of the wavenumbers among which its kinetic energy along that axis is shared once all atoms move. Inside the host's bands these are rough, since they rest mostly on the perfect crystal's force constants, and are no sharp lines. A small v is a vacancy.", "notes": ["In the search this charge was stable over less than 0.15 eV of Fermi levels in HSE06, so it may not occur in equilibrium.", "PBEsol has no values, as by our test it relaxed to another structure, or put the unpaired electrons elsewhere.", "RPBE has no values, as by our test it relaxed to another structure, or put the unpaired electrons elsewhere."], "structure_in_r²SCAN": {"shape": "One N lies on a 4-fold site of P, with 4 In at 2.24 to 2.27 Å. One O lies 0.48 Å from a 4-fold site of P, with 3 In at 2.20 to 2.21 Å. Those two atoms are 4.71 Å apart.", "point_group": "Cs", "atoms_Å": {"N#1": "0.000 0.000 0.000", "O#2": "3.330 3.330 0.222", "In#3": "4.452 4.452 -1.297", "In#4": "4.398 1.747 1.329", "In#5": "1.746 4.398 1.330", "In#6": "-1.275 -1.274 -1.324", "In#7": "-1.238 1.365 1.276", "In#8": "1.365 -1.239 1.276", "In#9": "1.357 1.357 -1.212"}, "largest_force_left_eV/Å": 0.01}, "electrons_in_r²SCAN": {"net_spin_μB": 1, "moments_in_the_atoms'_spheres_μB": {"N#1": 0.08, "In#9": 0.18}, "least_gap_within_one_spin_at_the_k_point_eV": 0.66, "energies_of_other_net_spins_above_it_unrelaxed_with_64_sites_and_one_k_point_eV": {"3 μB": 1.91}}, "top_of_the_host's_phonon_bands_in_r²SCAN": "341 cm⁻¹, from the force constants of a perfect cell of 216 sites. Those lack the long-range field of the longest longitudinal optical waves, which may lie higher, or in a gap. Without that field a gap among the optical bands can also close, and a mode in it then isn't listed.", "local_modes": [{"r²SCAN_wavenumber_cm⁻¹": 448, "degeneracy": 1, "lies": "31% above the host's phonon bands", "shares_of_its_kinetic_energy": {"N#1": 0.94}, "moves_for_a_longest_of_1": {"N#1": "0.34 0.38 0.86", "In#6": "-0.03 -0.03 -0.03"}, "changes_of_bonds_with_those_moves": {"N#1–In#6": 0.97, "N#1–In#8": -0.51, "N#1–In#7": -0.57}, "direction_of_N#1's_move": "24° from a ⟨111⟩ direction", "isotopes_in_r²SCAN": [{"change": "¹⁵N in place of ¹⁴N at N#1", "wavenumber_cm⁻¹": 434, "shift_cm⁻¹": -14.3}], "by_method_with_64_sites_and_one_k_point_cm⁻¹": {"r²SCAN": 451, "HSE06": 456, "r²SCAN with harder PAW files at 950 eV": 448}, "methods'_range_as_%_of_their_mean": 1.1}, {"r²SCAN_wavenumber_cm⁻¹": 444, "degeneracy": 1, "lies": "30% above the host's phonon bands", "shares_of_its_kinetic_energy": {"N#1": 0.94}, "moves_for_a_longest_of_1": {"N#1": "-0.72 0.69 -0.03"}, "changes_of_bonds_with_those_moves": {"N#1–In#8": 0.88, "N#1–In#7": -0.85}, "direction_of_N#1's_move": "2° from a ⟨110⟩ direction", "isotopes_in_r²SCAN": [{"change": "¹⁵N in place of ¹⁴N at N#1", "wavenumber_cm⁻¹": 430, "shift_cm⁻¹": -14.1}], "by_method_with_64_sites_and_one_k_point_cm⁻¹": {"r²SCAN": 443, "HSE06": 448, "r²SCAN with harder PAW files at 950 eV": 444}, "methods'_range_as_%_of_their_mean": 1.2}, {"r²SCAN_wavenumber_cm⁻¹": 400, "degeneracy": 1, "lies": "17% above the host's phonon bands", "motion": "It mainly stretches In#9–N#1.", "shares_of_its_kinetic_energy": {"N#1": 0.86, "O#2": 0.05, "In#9": 0.03}, "moves_for_a_longest_of_1": {"N#1": "-0.61 -0.61 0.50", "O#2": "-0.10 -0.10 0.19", "In#9": "0.03 0.03 -0.04"}, "changes_of_bonds_with_those_moves": {"O#2–In#3": 0.24, "O#2–In#4": -0.13, "O#2–In#5": -0.13, "N#1–In#6": -0.42, "N#1–In#8": -0.26, "N#1–In#7": -0.26, "N#1–In#9": 1.06}, "direction_of_N#1's_move": "5° from a ⟨111⟩ direction", "isotopes_in_r²SCAN": [{"change": "¹⁸O in place of ¹⁶O at O#2", "wavenumber_cm⁻¹": 400, "shift_cm⁻¹": -0.2}, {"change": "¹⁵N in place of ¹⁴N at N#1", "wavenumber_cm⁻¹": 388, "shift_cm⁻¹": -12.5}], "by_method_with_64_sites_and_one_k_point_cm⁻¹": {"r²SCAN": 401, "HSE06": 413, "r²SCAN with harder PAW files at 950 eV": 402}, "methods'_range_as_%_of_their_mean": 3.0}, {"r²SCAN_wavenumber_cm⁻¹": 397, "degeneracy": 1, "lies": "16% above the host's phonon bands", "shares_of_its_kinetic_energy": {"O#2": 0.86, "N#1": 0.06, "In#3": 0.02}, "moves_for_a_longest_of_1": {"N#1": "0.14 0.15 -0.18", "O#2": "-0.40 -0.42 0.82", "In#3": "0.03 0.03 -0.05"}, "changes_of_bonds_with_those_moves": {"O#2–In#3": 1.04, "O#2–In#4": -0.55, "O#2–In#5": -0.52, "N#1–In#8": 0.1, "N#1–In#9": -0.28}, "direction_of_O#2's_move": "19° from a ⟨111⟩ direction", "isotopes_in_r²SCAN": [{"change": "¹⁸O in place of ¹⁶O at O#2", "wavenumber_cm⁻¹": 376, "shift_cm⁻¹": -20.6}, {"change": "¹⁵N in place of ¹⁴N at N#1", "no_value": "It then mixes with other modes, or no longer counts as local."}]}, {"r²SCAN_wavenumber_cm⁻¹": 384, "degeneracy": 1, "lies": "13% above the host's phonon bands", "shares_of_its_kinetic_energy": {"O#2": 0.9, "In#4": 0.02, "In#5": 0.02}, "moves_for_a_longest_of_1": {"O#2": "0.71 -0.70 -0.01", "In#4": "-0.03 0.04 -0.02", "In#5": "-0.04 0.03 0.02"}, "changes_of_bonds_with_those_moves": {"O#2–In#4": -0.9, "O#2–In#5": 0.91}, "direction_of_O#2's_move": "1° from a ⟨110⟩ direction", "isotopes_in_r²SCAN": [{"change": "¹⁸O in place of ¹⁶O at O#2", "wavenumber_cm⁻¹": 365, "shift_cm⁻¹": -19.6}]}, {"r²SCAN_wavenumber_cm⁻¹": 190, "degeneracy": 1, "lies": "in the gap between the host's phonon bands, from 179 to 295 cm⁻¹", "shares_of_its_kinetic_energy": {"O#2": 0.6, "In#3": 0.11, "In#5": 0.07, "In#4": 0.07, "In#9": 0.02}, "moves_for_a_longest_of_1": {"O#2": "-0.57 -0.57 -0.59", "In#3": "0.11 0.11 -0.03", "In#4": "0.09 -0.02 0.09", "In#5": "-0.02 0.09 0.09", "In#9": "-0.05 -0.05 -0.01"}, "changes_of_bonds_with_those_moves": {"O#2–In#3": 0.31, "O#2–In#4": 0.27, "O#2–In#5": 0.27}, "direction_of_O#2's_move": "1° from a ⟨111⟩ direction", "isotopes_in_r²SCAN": [{"change": "¹⁸O in place of ¹⁶O at O#2", "wavenumber_cm⁻¹": 184, "shift_cm⁻¹": -5.8}]}], "light_atoms_in_r²SCAN": [{"atom": "O#2", "neighbours_Å": {"In#3": 2.196, "In#4": 2.208, "In#5": 2.208}, "principal_axes": [{"axis": "0.40 0.42 -0.82", "force_constant_eV/Å²": 8.72, "own_wavenumber_cm⁻¹": 385, "quartiles_cm⁻¹": [400, 400, 400]}, {"axis": "0.71 -0.70 -0.01", "force_constant_eV/Å²": 8.12, "own_wavenumber_cm⁻¹": 372, "quartiles_cm⁻¹": [380, 380, 380]}, {"axis": "-0.58 -0.58 -0.58", "force_constant_eV/Å²": 1.78, "own_wavenumber_cm⁻¹": 174, "quartiles_cm⁻¹": [150, 190, 190]}]}, {"atom": "N#1", "neighbours_Å": {"In#6": 2.236, "In#8": 2.242, "In#7": 2.242, "In#9": 2.27}, "principal_axes": [{"axis": "0.33 0.38 0.86", "force_constant_eV/Å²": 9.87, "own_wavenumber_cm⁻¹": 438, "quartiles_cm⁻¹": [450, 450, 450]}, {"axis": "0.72 -0.69 0.03", "force_constant_eV/Å²": 9.68, "own_wavenumber_cm⁻¹": 434, "quartiles_cm⁻¹": [440, 440, 440]}, {"axis": "0.61 0.61 -0.50", "force_constant_eV/Å²": 7.76, "own_wavenumber_cm⁻¹": 388, "quartiles_cm⁻¹": [400, 400, 400]}]}], "bonds_by_method_with_64_sites_and_one_k_point_Å": {"mean from O#2 to In#3, In#4 and In#5": {"r²SCAN": 2.208, "HSE06": 2.2, "r²SCAN with harder PAW files at 950 eV": 2.208}, "mean from N#1 to In#6, In#8, In#7 and In#9": {"r²SCAN": 2.247, "HSE06": 2.242, "r²SCAN with harder PAW files at 950 eV": 2.247}}, "host_crystal": {"primitive_cell_Å": ["2.9534 -2.9534 0.0000", "-2.9534 0.0000 -2.9533", "2.9534 2.9534 0.0000"], "supercell_matrices": {"64 sites": [[-2, -4, -2], [-2, 0, 2], [-2, 0, -2]]}}, "run_times": ["r²SCAN relaxation, force constants and local modes, in VASP, in the small cell, on a 2×2×2 k-mesh (64 atoms): 9,991 s on 32 vCPUs (AMD EPYC).", "r²SCAN relaxation and displacements, in VASP, in the small cell (64 atoms): 1,956 s on 16 vCPUs (AMD EPYC).", "HSE06 relaxation and displacements, in VASP, in the small cell (64 atoms): 6,615 s on 32 vCPUs (AMD EPYC).", "PBEsol relaxation and displacements, in VASP, in the small cell (64 atoms): 1,580 s on 16 vCPUs (AMD EPYC).", "RPBE relaxation and displacements, in VASP, in the small cell (64 atoms): 1,458 s on 16 vCPUs (AMD EPYC).", "r²SCAN relaxation and displacements, in VASP, in the small cell, with harder PAW files at 950 eV (64 atoms): 5,415 s on 16 vCPUs (AMD EPYC).", "r²SCAN single point at another spin, in VASP, in the small cell (64 atoms): 810 s on 16 vCPUs (AMD EPYC)."]}